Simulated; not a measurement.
{"formula": "Mg2PdH4", "space_group": "C2/c", "property": "Bader charges", "method": {"name": "r²SCAN, with Bader's analysis of the density", "program": "our DFT code", "known_error": "In our tests on over 100 crystals, our DFT code's and VASP's mean charges of an element differed by 0.01 e in the median, and by about 0.3 e at most, in perchlorates, where our DFT code's match a calculation with all the electrons."}, "notes": ["Sites are numbered by element in the order of the structure's list, and are given only where an element's atoms differ by 0.05 e or more.", "A Bader charge is not an oxidation state: in a salt it's usually smaller, and in an alloy it also counts how the atoms share the space.", "Our own script averages the atoms' charges, and gives any maximum of the density on a bond between two like atoms of a non-metal or metalloid to those atoms.", "The remaining notes are on the crystal's structure and ground state.", "The gap in r²SCAN is typically 20 to 30% too narrow, by our tests."], "values": {"mean_charges_e": {"Mg": 1.66, "Pd": -1.01, "H": -0.58}, "charges_of_unlike_sites_e": {"H1": -0.63, "H2": -0.52, "H3": -0.55, "H4": -0.61}, "mean_basin_volumes_Å3": {"Mg": 6.3, "Pd": 25.9, "H": 9.5}}, "structure": {"cell": {"a": 15.144, "b": 6.547, "c": 6.758, "beta": 114.21}, "sites": [["Mg", "4e", 0, 0.0335, 0.25], ["Mg", "4e", 0, 0.5399, 0.25], ["Mg", "8f", 0.2341, 0.5066, 0.9197], ["Pd", "8f", 0.1223, 0.2739, 0.5711], ["H", "8f", 0.014, 0.1993, 0.5772], ["H", "8f", 0.123, 0.4714, 0.0515], ["H", "8f", 0.1381, 0.1354, 0.3757], ["H", "8f", 0.2213, 0.2067, 0.8077]], "relaxed_in": "r²SCAN", "starting_structure": "a guess, made by putting other elements into another crystal's structure, and relaxing or resizing it with learned potentials"}, "ground_state": {"method": "r²SCAN", "program": "our DFT code", "energy_above_hull_meV_per_atom": 28, "magnetic_order": "none"}, "run_times": {"this_property": ["Our DFT code, r²SCAN single point with Bader charges (28 atoms, 128 k-points): 17 s on 16 vCPUs (Intel Xeon)."]}}